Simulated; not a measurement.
{"formula": "Ba2Ag2NpS5", "space_group": "C2/m", "property": "phonon spectrum", "method": {"name": "harmonic phonons by finite displacements in r²SCAN+rVV10", "program": "The DFT code for the forces and phonopy 4.13 for the interpolation, with our own scripts for the force constants and sums", "known_error": "In our tests of r²SCAN on magnetic insulators, mostly with a U, the highest optical frequency at Γ, without any longitudinal shift, was typically 1% from the measured one and at worst 35% (17 crystals), and the entropy, which lacks the spins' part, up to 22% too low (4)."}, "notes": ["The force constants are from frozen waves at 6 distinct wavevectors, on a superlattice that is at least 8 Å across.", "The LO–TO splitting is from Born charges and ε∞ found by perturbation theory with PBEsol+U, on the crystal as relaxed in PBEsol+U, with a U of 4 eV on Np, so the longitudinal modes and the highest frequency are less sure than the rest.", "The optical frequencies at Γ are without the shift of the longitudinal modes.", "On a superlattice under 10 Å across the displacements may be off by 5% or more, since it has few of the long waves on which they rest.", "The sums over the modes are given whether or not the crystal survives to each temperature, and leave out anharmonicity, thermal expansion and the spins' part.", "An instability between the calculated wavevectors could be missed, as could a weak one to a uniform strain.", "The Debye temperature is that of a Debye spectrum with the same mean frequency, and can lie far from the usual one, which rests on the sound waves.", "The dispersion's lines are in the reciprocal axes of the conventional cell, and run from Γ up to the wave that doubles the primitive cell. A point with * is interpolated, which is least sure for the lowest branches, and can make a real mode imaginary. At ζ = 0 the longitudinal modes have their shift for that direction. On a superlattice under 10 Å across, a low mode with * can be off by half or more, as one was in our test of HfVGe.", "Wavevectors q are in the reciprocal axes of the conventional cell.", "The vibrations are calculated without spin–orbit coupling, which can shift them with such heavy atoms.", "We haven't tested the vibrations of any compound of Np, Pu, Am or Cm against measurement.", "The remaining notes are on the crystal's structure and ground state.", "A partly filled 5f shell has several states in r²SCAN, and a calculation can end in one that is up to 0.1 eV per atom above the lowest, with another gap and another ranking of the magnetic orders.", "The ground state's moments on neptunium are the spins alone, without the orbital moments that spin–orbit coupling brings. The real moments on neptunium, and their order, may be quite different, or they may vanish.", "r²SCAN puts the filled 5f levels of neptunium too high and the empty ones too low, so the real gap may be much wider than r²SCAN's.", "r²SCAN+rVV10 can choose the wrong magnetic order, or give one to a crystal that really has none."], "caution": "The crystal's structure or ground state is in some doubt; see the notes after the results.", "values": {"has_imaginary_modes": false, "highest_frequency_cm-1": 315, "optical_frequencies_at_gamma_cm-1": [46, 55, 62, 62, 69, 71, 80, 84, 87, 100, 102, 123, 176, 182, 189, 190, 193, 204, 218, 224, 231, 239, 258, 260, 262, 286, 310], "highest_longitudinal_frequency_at_gamma_cm-1": 314, "frequencies_at_zone_boundary_cm-1": {"q = (0, 0, 1/2)": [29, 31, 42, 43, 49, 58, 64, 71, 71, 71, 87, 88, 92, 104, 126, 176, 178, 180, 193, 210, 216, 218, 225, 234, 241, 259, 263, 282, 283, 315], "q = (1, 0, 0)": [32, 33, 46, 56, 57, 58, 58, 69, 72, 76, 84, 85, 96, 112, 119, 177, 185, 186, 188, 198, 208, 214, 218, 238, 249, 259, 264, 278, 289, 312], "q = (1, 0, 1/2)": [40, 41, 41, 43, 60, 63, 64, 69, 70, 70, 81, 85, 94, 115, 117, 176, 185, 185, 189, 203, 204, 220, 222, 249, 249, 261, 262, 263, 286, 313], "q = (1/2, 1/2, 1/2)": [51, 57, 57, 60, 65, 66, 76, 77, 82, 90, 90, 104, 107, 120, 123, 188, 193, 197, 200, 204, 209, 216, 219, 227, 232, 252, 278, 293, 294, 305], "q = (1/2, 1/2, 0)": [54, 57, 59, 62, 65, 68, 69, 78, 84, 86, 92, 103, 103, 119, 128, 189, 189, 192, 202, 209, 212, 215, 220, 226, 230, 252, 278, 293, 294, 305]}, "dispersion_cm-1": {"(ζ, 0, 0)": {"ζ = 0": [0, 0, 0, 46, 55, 62, 62, 70, 71, 80, 84, 87, 101, 109, 123, 176, 182, 189, 193, 197, 204, 224, 230, 239, 247, 260, 262, 272, 286, 310], "ζ = 1/2*": [27, 32, 42, 44, 50, 64, 66, 69, 72, 75, 83, 85, 90, 117, 119, 177, 182, 185, 191, 198, 208, 217, 226, 239, 248, 259, 264, 276, 286, 311], "ζ = 1": [32, 33, 46, 56, 57, 58, 58, 69, 72, 76, 84, 85, 96, 112, 119, 177, 185, 186, 188, 198, 208, 214, 218, 238, 249, 259, 264, 278, 289, 312]}, "(0, ζ, 0)": {"ζ = 0": [0, 0, 0, 46, 55, 62, 63, 69, 71, 80, 84, 87, 100, 101, 123, 176, 189, 190, 193, 204, 218, 224, 231, 235, 239, 258, 260, 275, 286, 310], "ζ = 1/2*": [54, 56, 57, 62, 66, 68, 71, 77, 84, 85, 91, 103, 106, 118, 127, 187, 191, 193, 204, 209, 212, 213, 220, 224, 233, 251, 279, 293, 293, 305], "ζ = 1": [32, 33, 46, 56, 57, 58, 58, 69, 72, 76, 84, 85, 96, 112, 119, 177, 185, 186, 188, 198, 208, 214, 218, 238, 249, 259, 264, 278, 289, 312]}, "(0, 0, ζ)": {"ζ = 0": [0, 0, 0, 46, 55, 62, 64, 70, 71, 80, 86, 87, 100, 101, 123, 176, 182, 189, 193, 193, 215, 224, 230, 234, 239, 260, 262, 268, 286, 313], "ζ = 1/4*": [19, 19, 31, 45, 50, 62, 63, 69, 71, 77, 87, 89, 95, 103, 124, 177, 181, 181, 193, 202, 215, 222, 229, 233, 239, 260, 263, 275, 286, 314], "ζ = 1/2": [29, 31, 42, 43, 49, 58, 64, 71, 71, 71, 87, 88, 92, 104, 126, 176, 178, 180, 193, 210, 216, 218, 225, 234, 241, 259, 263, 282, 283, 315]}}, "density_of_states": {"bin_width_cm-1": 20, "percent_of_modes": [0, 2, 11, 15, 11, 8, 1, 0, 1, 11, 12, 7, 4, 6, 5, 3]}, "mean_frequency_cm-1": 154, "mean_frequency_by_element_cm-1": {"Ag": 84, "Ba": 88, "Np": 99, "S": 220}, "debye_temperature_of_the_mean_frequency_K": 296, "widest_gap_cm-1": 48, "branch_groups": [{"branches": 15, "range_cm-1": [0, 128], "kinetic_energy_percent": {"Ba": 38, "Ag": 37, "Np": 17}}, {"branches": 14, "range_cm-1": [176, 294], "kinetic_energy_percent": {"S": 92}}, {"branches": 1, "range_cm-1": [305, 315], "kinetic_energy_percent": {"S": 93}}], "zero_point_energy_meV_per_atom": 28.7, "vibrational_free_energy_meV_per_atom": {"50 K": 28, "100 K": 22, "200 K": -1, "298 K": -35, "600 K": -181, "1000 K": -436}, "vibrational_entropy_J_per_K_mol_atoms": {"50 K": 5.9, "100 K": 14.8, "200 K": 28.4, "298 K": 37.6, "600 K": 54.5, "1000 K": 67.1}, "isochoric_heat_capacity_J_per_K_mol_atoms": {"50 K": 9.3, "100 K": 16.6, "200 K": 22.0, "298 K": 23.5, "600 K": 24.6, "1000 K": 24.8}, "isochoric_specific_heat_at_298_K_J_per_g_K": 0.265, "mean_on_site_force_constant_N_per_m": {"Ag": 61, "Ba": 72, "Np": 184, "S": 98}, "rms_displacement_along_one_axis_at_298_K_Å": {"Ag": 0.131, "Ba": 0.105, "Np": 0.084, "S": 0.102}, "rms_displacement_along_one_axis_at_0_K_Å": {"Ag": 0.048, "Ba": 0.04, "Np": 0.031, "S": 0.053}, "rms_displacement_by_axis_at_298_K_Å": {"Ag": {"a": 0.124, "b": 0.13, "c": 0.119}, "Ba": {"a": 0.105, "b": 0.093, "c": 0.123}, "Np": {"a": 0.086, "b": 0.075, "c": 0.089}, "S": {"a": 0.103, "b": 0.099, "c": 0.107}}}, "structure": {"cell": {"a": 13.854, "b": 4.179, "c": 9.883, "beta": 118.88}, "sites": [["Ag", "4i", 0.422, 0, 0.6811], ["Ba", "4i", 0.1672, 0, 0.7224], ["Np", "2a", 0, 0, 0], ["S", "2d", 0, 0.5, 0.5], ["S", "4i", 0.1663, 0, 0.2896], ["S", "4i", 0.3911, 0, 0.0565]], "relaxed_in": "r²SCAN+rVV10", "starting_structure": "a guess, made by putting other elements into another crystal's structure, and relaxing or resizing it with learned potentials"}, "ground_state": {"method": "r²SCAN+rVV10", "program": "dft", "energy_above_hull_meV_per_atom": 0, "magnetic_order": "ferromagnetic", "kind_of_order_is_decided_in_this_method": false}, "notes_on_the_results": {"notes": ["The zone's boundary is listed only where a wave doubles the cell. The softest mode there has 34% of its kinetic energy on Ba, 29% on Np, 24% on Ag and 13% on S, and moves the atoms mostly along a.", "The forces are those of its calculated ferromagnetic order at 0 K.", "The remaining notes are on the crystal's structure and ground state.", "The magnetic order is undecided, since the lowest states are too close to rank with confidence.", "The magnetic order is in doubt, since the runs that ranked the orders may have filled the orbitals differently."]}, "run_times": {"this_property": ["r²SCAN+rVV10 single point, 82 runs (spin-polarised): from 3.5 min (10 atoms, 240 k-points) to 35 min (20 atoms, 120 k-points) on 16 vCPUs, summing to 24 h.", "r²SCAN+rVV10 single point, 8 runs (20 atoms, 120 k-points, spin-polarised): 19 to 33 min each on 32 vCPUs (Intel Xeon), summing to 3.4 h.", "r²SCAN+rVV10 single point, with its SCF unconverged (20 atoms, 120 k-points, spin-polarised): 28 min on 16 vCPUs (Intel Xeon).", "PBEsol+U single point, 6 runs (10 atoms, spin-polarised): from 30 s (24 k-points, light settings) to 3.4 min (192 k-points) on 4 vCPUs (Intel Xeon), summing to 9.0 min.", "PBEsol+U search for the lowest filling of the orbitals, 2 runs (10 atoms, 16 k-points, spin-polarised, light settings): 24 s to 1.9 min each on 4 vCPUs (Intel Xeon).", "PBEsol+U relaxation (10 atoms, 81 k-points, spin-polarised, 6 steps): 78 s on 16 vCPUs (Intel Xeon).", "PBEsol+U single point with band energies, 2 runs (10 atoms, 189 k-points, spin-polarised): 27 s (bands at 32 k-points) and 40 s (bands at 142 k-points) on 16 vCPUs (Intel Xeon).", "PBEsol+U DFPT permittivity and Born charges with their ground state (10 atoms, 189 k-points, 320-point k-mesh for the field's response in a reduced basis, 640-point k-mesh for the sum of the electric susceptibility, spin-polarised): 6.9 min on 16 vCPUs (AMD EPYC).", "phonopy, phonon spectrum and thermal properties from given force constants (10 atoms): 3 s on 4 vCPUs (Intel Xeon).", "phonopy, phonon density of states from given force constants (10 atoms): 2 s on 4 vCPUs (Intel Xeon).", "phonopy, phonon dispersion from given force constants (10 atoms): 2 s on 4 vCPUs (Intel Xeon).", "Together these used 499 vCPU-hours."]}}